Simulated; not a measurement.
{"formula": "Rb5Tc2O6", "space_group": "C2/c", "property": "magnetic ground state among collinear orders", "method": {"name": "r²SCAN", "program": "dft", "known_error": "On insulators without a U in our tests, it told rightly whether a magnet has a net moment or is an antiferromagnet in 124 of 135, missed measured ordered moments by 0.4 μB on average, and gave an order to 9 of 22 that really have none. Its competing phases and elements may have used any of our builds. Put on one zero, their energies agreed within 0.13 meV per atom in nine of ten, but about one magnetic run in fifty ended in another state."}, "notes": ["The moments are spins alone, and a site's is that within a sphere whose radius is about 0.4 of its atom's shortest bond.", "A label such as O1 counts that element's sites, in the structure's order."], "caution": "Some of these results are doubtful; see the notes after them.", "values": {"magnetic_order": "ferromagnetic", "kind_of_order_is_decided_in_this_method": false, "net_moment_μB_per_formula_unit": 1.0, "magnetisation_T": 0.042, "site_moments_μB": {"Tc": 0.24, "O1": 0.03, "O2": 0.04, "O3": 0.03}, "list_of_orders": [{"order": "spins opposed in all of the Tc–Tc pairs at 5.56 Å, half at 5.89 Å and all at 6.81 Å", "energy_meV_per_magnetic_atom": -0.4}, {"order": "spins opposed in none of the Tc–Tc pairs at 5.56 Å, none at 5.89 Å and all at 6.81 Å", "energy_meV_per_magnetic_atom": 0.0}, {"order": "parallel spins", "energy_meV_per_magnetic_atom": 0}, {"order": "spins opposed in none of the Tc–Tc pairs at 5.56 Å, all at 5.89 Å and all at 6.81 Å", "energy_meV_per_magnetic_atom": 0.0}]}, "structure": {"cell": {"a": 11.343, "b": 7.611, "c": 13.314, "beta": 106.18}, "sites": [["Rb", "4e", 0, 0.0999, 0.25], ["Rb", "8f", 0.0668, 0.2511, 0.0021], ["Rb", "8f", 0.1566, 0.4039, 0.723], ["Tc", "8f", 0.2436, 0.389, 0.4682], ["O", "8f", 0.0828, 0.416, 0.3873], ["O", "8f", 0.1539, 0.0674, 0.6162], ["O", "8f", 0.2123, 0.0277, 0.9133]], "relaxed_in": "r²SCAN", "starting_structure": "a guess, made by putting other elements into another crystal's structure, and relaxing or resizing it with learned potentials"}, "ground_state": {"method": "r²SCAN", "program": "dft", "energy_above_hull_meV_per_atom": 0}, "notes_on_the_results": {"notes": ["By their coarse meshes of k-points, the list's energies can be several meV off.", "The crystal's relaxation began in space group P1 with 26 atoms in the primitive cell, and ended within 0.03 Å of the higher symmetry of space group C2/c.", "The magnetic order is undecided, since the lowest states are too close to rank with confidence. One of them has opposed spins and no net moment, and the values are for another.", "No state is clearly lower than this one, of those found from 12 collinear starts. The list's distances and energies, per Tc, are from rougher runs with fewer k-points, on the structure relaxed from parallel spins. With the two compared states relaxed and with the full k-points, the best other state lies 0.4 meV per Tc lower. That is so slight that parallel spins are shown by convention. The gap depends on the order: in r²SCAN and on the same k-points, another state, with opposed spins and no net moment, has a gap that is 0.13 eV wider. The list leaves out further states, from +0.2 up.", "In r²SCAN, a gap as narrow as this crystal's is often half the real one, or less."]}}